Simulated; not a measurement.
{"film": "amorphous Ga–Sn oxide (Ga:Sn = 1:1)", "defect": "an oxygen vacancy", "series": "Oxygen vacancies in amorphous Ga–Sn oxide (Ga:Sn = 1:1), from site to site", "method": "Plane-wave PAW DFT in our DFT code, at the one k-point (¼, ¼, ¼) and at the film's own fixed lattice. r²SCAN found the structures, with the middle of a smooth cutoff at 330 eV in the searches and then at 540 eV. HSE06, DD-PBE0 and HISS are single points at those structures, at 510 eV. DD-PBE0 has 1/ε∞ = 0.279 of exact exchange, by the film's calculated ε∞, and HISS is a double range-separated hybrid. An even number of electrons was relaxed without spin, and then tested for a lower magnetic state in r²SCAN, but in the hybrids only at saddles with a narrow gap. \"HSE06, relaxed\" is no single point, but has each structure converged again in HSE06. At each charge DFT relaxed starting structures about the site, and for a full shell that stayed there a learned potential proposed more. The lowest form at the site was taken, which needn't be the lowest in the cell. Where hops were searched, it then settled, step by step, into any lower minimum that it reaches with its electrons kept, either over less than 0.2 eV or, if that minimum is no hop away, by a way no higher than its lowest hop. Values are for the settled form unless they say otherwise. A vacancy lies at that O site of the perfect film which is left over when all O are matched to those by the least movement, so it can move while trapped electrons stay on some of the same metals. An ionised one often settles at another site, and its main level then includes that move. Annealing, which wasn't done, would let an ionised one find lower sites and the glass close up further about it, and so raise its levels. Where no other start held two electrons, some moved metals or an O by 1 to 3 Å to make room for them, and how fast such a form arises is unknown. A hop moves an O or H by over 1.5 Å to another site, or changes what an H is bonded to. It keeps any trapped electrons at every minimum and saddle on its way, and in r²SCAN has a barrier back of at least 0.15 eV. Its barrier is r²SCAN's highest saddle over the start, with no zero-point energy or correction for images. Where it has several, those within 0.1 eV of that one were tested too, and some lower ones, as where its prefactor is large. Its rate adds the waiting time over any of them that lengthens the wait by a quarter or more in some method. An untested one may still be the slowest. A rate is along that one way, and counts no time in any minimum but the start. A hop's end may fall further. A single hop may be undone, so these aren't the activation energies of diffusion. Climbing-image nudged elastic bands (NEBs) ran towards the likeliest neighbouring minima. A saddle was sought at each hump, and any that converged was relaxed down both sides, until saddles, or NEBs with no hump, joined the two ends, or a few rounds had run. The lowest hops found are given, with each sort of end in turn. Rates are from harmonic transition-state theory with quantum modes and no thermal expansion, times Skodje and Truhlar's tunnelling factor for a parabolic barrier. A prefactor is one saddle's rate divided by exp(−barrier/kT), so it includes the zero-point energy, which the barrier leaves out. Every method's rate has r²SCAN's prefactor, in which any other mode within 15 cm⁻¹ of zero counts as 15. The modes are the whole cell's, at the lower cutoff. Structures and charges are r²SCAN's. A metal counts as bonded to O and to H within 2.35 and 2.2 Å for Ga and 2.6 and 2.35 Å for Sn. A bond to O is broken or made if it passes that by 0.15 Å on both sides. Coordinates are in Å from the O, the vacant site, the H or the middle of two H.", "film's_making": "The film is modelled by 6 cubic and periodic cells of 154 atoms, with no surface and no hydrogen of their own. They're fully oxidised (Ga at +3, Sn at +4), so no cation dopes them, and they have no carriers. A learned potential cooled each from a melt, at 30 K/ps from 1,900 to 700 K, at no pressure. Its cations began mixed at random, and cells so small can't show whether they would separate. r²SCAN relaxed the cells to zero pressure, though a cube keeps a shear stress, mostly of 1 to 2 GPa, and aged them: it put a vacancy (neutral, and +2) or a proton at each O, or a hydride beside each metal atom, relaxed, undid that and relaxed again, and kept forms that were over 0.04 eV lower with no O–O or metal–metal bond. A wider search can still find lower ones. A sputtered or ALD film isn't made so, and its structure may differ.", "known_errors": "A random sample of defects was repeated, across some tens of amorphous oxides of In or Sn with various other cations. At the same structures, 55 r²SCAN barriers differed in VASP by 0.04 eV (root mean square; 5% of their mean). Against the RPA at the same structures, 227 barriers differed by 14% of their mean in r²SCAN, 8% in HSE06, 7% in DD-PBE0 and 18% in HISS (root mean squares). On average r²SCAN's were 7% lower, and HISS's 7% higher. The following tests are of the same methods in amorphous In–Ga–Zn oxides, and not in this film. At 34 sites r²SCAN's search was repeated with twice the effort and another seed. Of their 50 lowest barriers, 37 stayed within 0.05 eV. The rest moved by a median of 24%, and three several-fold, mostly as the defect began in another form. At the full cutoff and with opposite finite differences, 12 hops' r²SCAN prefactors moved by 0.08 of a decade (root mean square; 20%), but the harmonic approximation itself wasn't tested. Converged again in cells eight times as large, in r²SCAN at the lower cutoff, 61 barriers moved by 0.10 eV (root mean square; 12% of their mean), and most where the defect rearranges the film widely. Nine more had saddles whose filled level lay over r²SCAN's conduction edge or within 0.3 eV of it, and at least four of those ionised. Even with their electrons kept at the defect, the nine fell by 25% on average (17% in HSE06 at those structures), and two by over 75%. ", "lab_check": "Nothing that this method gives for defects in this film has been checked against measurements. Against six measured amorphous oxides with Sn or Mg, HSE06's gaps were on average 31% too narrow, and HISS's and DD-PBE0's 12 and 15% off (root mean squares). What follows is of the same method in oxides of In, Ga and Zn alone. We found no measured barrier or rate that is known to be this defect's, so these values are unchecked. Models of films' anneals and transistors' drift that were built on like calculations have missed their tests against measurements.", "cell": {"atoms": "Ga28 Sn28 O98", "side_Å": 12.39, "film's_density_g/cm³": 5.95}, "site": "cell 5, site 131 (GaSn2), an O that was chosen at random, apart from its cell's others", "charges": [{"charge": "+2", "start": {"vacant_O_site_in_the_perfect_film,_which_isn't_the_chosen_one": {"its_metals_(and_how_many_O_each_has)": "Ga at 1.79 Å (4 O), Ga at 1.83 Å (4 O)", "Bader_charge_e": -1.28, "electron's_potential_energy_over_the_mean_at_O_eV": 0.86}}, "search": "24 relaxations at neighbouring places, 72 NEBs and 72 saddles", "hops": [{"hop": "the vacancy moves", "saddles_on_the_way": 1, "film's_change": {"furthest_move": "O by 1.73 Å", "move_over_0.5_Å": "3 O, 1 Ga and 1 Sn", "bonds_broken": "2 Ga–O and 2 Sn–O", "bonds_made": "3 Ga–O and 1 Sn–O"}, "saddle": {"its_unstable_mode_moves_most": "Ga", "moving_O's_metals": "Ga at 1.91 Å (4 O), Ga at 1.93 Å (5 O)", "atoms_within_3.5_Å_of_the_moving_O_xyz": "O 0.00 0.00 0.00; Ga 1.07 -1.01 -1.22; Ga -0.79 1.45 -0.99; Ga -1.86 -1.02 1.25; O 0.53 2.62 -0.01; Sn 1.76 1.55 1.40; O 0.94 0.17 2.58; O -0.14 0.96 -2.64; O -2.31 -0.10 -1.65; O -0.15 -1.89 -2.24; O -1.41 -2.63 0.48; O 2.40 -2.07 -0.40; O 3.06 -0.10 1.28; O -1.54 -0.49 2.96; O 2.00 -0.36 -2.81", "imaginary_wavenumber_cm⁻¹": 139}, "end": {"metals_about_the_emptied_site": "GaSn2"}, "end_over_the_start_eV": {"r²SCAN": 0.62, "HSE06": 0.64, "DD-PBE0": 0.64, "HISS": 0.65, "HSE06, relaxed": 0.62}, "barrier_eV": {"r²SCAN": 1.39, "HSE06": 1.5, "DD-PBE0": 1.54, "HISS": 1.67, "HSE06, relaxed": 1.49}, "barrier's_range_across_methods": {"eV": 0.28, "percent_of_their_mean": 19}, "zero-point_change_eV": -0.07, "rates": {"100 °C": {"prefactor_THz": 500.0, "log10_of_the_rate_per_second": {"r²SCAN": -4.1, "HSE06": -5.5, "DD-PBE0": -6.1, "HISS": -7.9, "HSE06, relaxed": -5.4}, "range_in_decades": 3.8}, "250 °C": {"prefactor_THz": 390.0, "log10_of_the_rate_per_second": {"r²SCAN": 1.2, "HSE06": 0.2, "DD-PBE0": -0.2, "HISS": -1.5, "HSE06, relaxed": 0.3}, "range_in_decades": 2.7}, "400 °C": {"prefactor_THz": 350.0, "log10_of_the_rate_per_second": {"r²SCAN": 4.1, "HSE06": 3.3, "DD-PBE0": 3.0, "HISS": 2.0, "HSE06, relaxed": 3.4}, "range_in_decades": 2.1}}}, {"hop": "the vacancy moves", "saddles_on_the_way": 7, "at_the_highest": "a rearrangement on the way", "film's_change": {"furthest_move": "O by 2.98 Å", "move_over_0.5_Å": "7 O and 3 Ga", "bonds_broken": "6 Ga–O and 4 Sn–O", "bonds_made": "4 Ga–O and 4 Sn–O"}, "saddle": {"its_unstable_mode_moves_most": "Ga", "moving_O's_metals": "Ga at 1.83 Å (4 O), Sn at 2.01 Å (6 O), Ga at 2.19 Å (5 O)", "atoms_within_3.5_Å_of_the_moving_O_xyz": "O 0.00 0.00 0.00; Ga -1.02 -1.50 -0.20; Sn 0.60 0.83 1.72; Ga 0.60 1.46 -1.52; O 1.21 2.06 0.09; O 1.17 -0.11 -2.37; O -2.68 -0.66 0.06; Ga 2.35 -0.96 -1.23; O -1.32 1.62 2.04; O 2.20 -1.87 0.49; O -0.52 -2.64 1.16; O -0.55 -2.33 -1.74; Ga -2.75 0.84 1.17; O 0.31 -0.55 3.15; O -0.93 2.36 -1.99; O 2.59 0.47 1.98", "imaginary_wavenumber_cm⁻¹": 104}, "end": {"metals_about_the_emptied_site": "GaSn2"}, "end_over_the_start_eV": {"r²SCAN": 1.07, "HSE06": 1.27, "DD-PBE0": 1.33, "HISS": 1.53, "HSE06, relaxed": 1.26}, "barrier_eV": {"r²SCAN": 1.91, "HSE06": 2.01, "DD-PBE0": 2.06, "HISS": 2.27, "HSE06, relaxed": 2.0}, "barrier's_range_across_methods": {"eV": 0.35, "percent_of_their_mean": 17}, "zero-point_change_eV": -0.1, "other_saddles_that_slow_it": [{"over_r²SCAN's_highest_eV": {"r²SCAN": -0.05, "HSE06": -0.15, "DD-PBE0": -0.22, "HISS": -0.44}, "imaginary_wavenumber_cm⁻¹": 112, "zero-point_change_eV": 0.0, "prefactor_THz": {"100 °C": 16.0, "250 °C": 18.0, "400 °C": 19.0}}, {"over_r²SCAN's_highest_eV": {"r²SCAN": -0.12, "HSE06": -0.21, "DD-PBE0": -0.28, "HISS": -0.5}, "imaginary_wavenumber_cm⁻¹": 50, "zero-point_change_eV": 0.01, "prefactor_THz": {"100 °C": 7.6, "250 °C": 8.6, "400 °C": 9.1}}, {"over_r²SCAN's_highest_eV": {"r²SCAN": -0.18, "HSE06": -0.19, "DD-PBE0": -0.19, "HISS": -0.19}, "imaginary_wavenumber_cm⁻¹": 57, "zero-point_change_eV": -0.09, "prefactor_THz": {"100 °C": 390.0, "250 °C": 280.0, "400 °C": 240.0}}, {"over_r²SCAN's_highest_eV": {"r²SCAN": -0.37, "HSE06": -0.39, "DD-PBE0": -0.43, "HISS": -0.51}, "imaginary_wavenumber_cm⁻¹": 43, "zero-point_change_eV": -0.03, "prefactor_THz": {"100 °C": 6.4, "250 °C": 5.7, "400 °C": 5.4}}], "rates": {"100 °C": {"prefactor_THz": 2500.0, "log10_of_the_rate_per_second": {"r²SCAN": -12.0, "HSE06": -12.2, "DD-PBE0": -12.6, "HISS": -15.2, "HSE06, relaxed": -12.1}, "range_in_decades": 3.2}, "250 °C": {"prefactor_THz": 1800.0, "log10_of_the_rate_per_second": {"r²SCAN": -4.9, "HSE06": -4.9, "DD-PBE0": -5.0, "HISS": -6.6, "HSE06, relaxed": -4.9}, "range_in_decades": 1.8}, "400 °C": {"prefactor_THz": 1500.0, "log10_of_the_rate_per_second": {"r²SCAN": -0.9, "HSE06": -0.9, "DD-PBE0": -0.9, "HISS": -1.9, "HSE06, relaxed": -0.9}, "range_in_decades": 1.0}}, "notes": ["Its prefactor is unusually large, as the modes are much softer at the saddle. The harmonic rate may be too high.", "Its rates count the other saddles given too, while the barrier and the prefactor beside them are those of r²SCAN's highest alone. A height over it is from single points at both saddles, as the search left them, with spin tested only at a narrow gap. Relaxed HSE06 takes HSE06's."]}, {"hop": "the vacancy moves", "saddles_on_the_way": 2, "film's_change": {"furthest_move": "O by 2.27 Å", "move_over_0.5_Å": "7 O, 5 Ga and 1 Sn", "bonds_broken": "3 Ga–O and 3 Sn–O", "bonds_made": "4 Ga–O and 2 Sn–O"}, "saddle": {"its_unstable_mode_moves_most": "O", "moving_O's_metals": "Ga at 1.90 Å (5 O), Sn at 1.95 Å (5 O)", "atoms_within_3.5_Å_of_the_moving_O_xyz": "O 0.00 0.00 0.00; Ga 1.06 -0.31 1.55; Sn -1.35 -1.06 -0.91; O -0.52 0.49 2.60; O 2.65 -0.14 0.45; O 1.39 1.31 -1.96; O -2.88 -0.04 -0.05; O 0.74 -2.13 1.87; Sn -1.14 2.14 1.80; O -1.37 -2.72 0.27; O -1.59 1.31 -2.39; O -0.07 -2.44 -2.00; O -1.70 2.69 0.00; Ga 0.46 -3.22 0.41; Sn 2.80 1.76 -0.60; Ga -0.04 2.34 -2.53; O 2.25 2.29 1.29", "imaginary_wavenumber_cm⁻¹": 62}, "end": {"metals_about_the_emptied_site": "GaSn2"}, "end_over_the_start_eV": {"r²SCAN": 1.21, "HSE06": 1.48, "DD-PBE0": 1.57, "HISS": 1.85, "HSE06, relaxed": 1.48}, "barrier_eV": {"r²SCAN": 2.02, "HSE06": 2.14, "DD-PBE0": 2.2, "HISS": 2.41, "HSE06, relaxed": 2.14}, "barrier's_range_across_methods": {"eV": 0.39, "percent_of_their_mean": 18}, "zero-point_change_eV": -0.1, "rates": {"100 °C": {"prefactor_THz": 150.0, "log10_of_the_rate_per_second": {"r²SCAN": -13.1, "HSE06": -14.7, "DD-PBE0": -15.5, "HISS": -18.4, "HSE06, relaxed": -14.7}, "range_in_decades": 5.2}, "250 °C": {"prefactor_THz": 95.0, "log10_of_the_rate_per_second": {"r²SCAN": -5.5, "HSE06": -6.6, "DD-PBE0": -7.2, "HISS": -9.2, "HSE06, relaxed": -6.6}, "range_in_decades": 3.7}, "400 °C": {"prefactor_THz": 77.0, "log10_of_the_rate_per_second": {"r²SCAN": -1.3, "HSE06": -2.1, "DD-PBE0": -2.6, "HISS": -4.2, "HSE06, relaxed": -2.1}, "range_in_decades": 2.9}}}]}, {"charge": "0", "start": {"vacant_O_site_in_the_perfect_film": {"its_metals_(and_how_many_O_each_has)": "Ga at 1.83 Å (4 O), Sn at 2.02 Å (6 O), Sn at 2.15 Å (5 O)", "Bader_charge_e": -1.3, "electron's_potential_energy_over_the_mean_at_O_eV": 0.2}, "trapped_electrons": {"of_the_highest_filled_level": "Sn with 4 O has 17% (and gains 0.73 e), Ga with 3 O has 16% (and gains 0.46 e)", "closest_of_those_metals": "Sn–Ga at 2.71 Å, against 3.57 in the perfect film"}}, "search": "12 relaxations at neighbouring places, 14 NEBs and 19 saddles", "ionising": "It can give electrons to the conduction band. In r²SCAN the lowest such way found has its top 0.53 eV over the start. That is only an upper bound, and has no rate, since the band lies well over its true edge at this k-point.", "hops": "None with a converged saddle and its electrons trapped all the way was found within about 3.5 eV, which doesn't show that there is none.", "notes": ["The search went on past any minimum in which its electrons stayed on the same two metals, or in the same lone pair of a Sn, Sb or Ge, and counted that as its own site."]}], "note_on_the_runs": "A run of rough relaxations has up to four, with the time of all and the steps of the longest.", "run_times": ["rough r²SCAN relaxations of a search, in our DFT code, 13 runs (153 atoms): 95 to 1,048 s each on 4 vCPUs (AMD EPYC, Intel Xeon).", "rough r²SCAN bands, with their saddles and descents, in our DFT code, 86 runs (153 atoms): 165 to 4,246 s each on 4 vCPUs (AMD EPYC, Intel Xeon).", "r²SCAN saddle search and single point, in our DFT code, 4 runs (153 atoms): 161 to 1,326 s each on 8 vCPUs (AMD EPYC, Intel Xeon).", "single points in HSE06, DD-PBE0, HISS, with the search for lower states, in our DFT code, 3 runs (153 atoms): 565 to 897 s each on 16 vCPUs (AMD EPYC, Intel Xeon).", "HSE06 saddle search and single point, in our DFT code, 2 runs (153 atoms): 508 to 539 s each on 16 vCPUs (AMD EPYC).", "r²SCAN relaxation and single point, in our DFT code, 3 runs (153 atoms): 135 to 499 s each on 8 vCPUs (AMD EPYC, Intel Xeon).", "single points in HSE06, DD-PBE0, HISS, with the search for lower states, in our DFT code, 3 runs (153 atoms): 36 to 42 s each on one H100.", "HSE06 relaxation and single point, in our DFT code, 2 runs (153 atoms): 21 to 30 s each on one H100.", "the whole cell's rough r²SCAN force constants, by finite differences, in our DFT code, 9 runs (153 atoms): 129 to 187 s each on one H100.", "HSE06 relaxation and single point, in our DFT code (153 atoms): 320 s on 16 vCPUs (AMD EPYC).", "HSE06 saddle search and single point, in our DFT code (153 atoms): 30 s on one H100.", "single points in r²SCAN, HSE06, DD-PBE0, HISS, with the search for lower states, in our DFT code, 7 runs (153 atoms): 40 to 55 s each on one H100."]}